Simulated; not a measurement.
{"formula": "Sr2ZnIn8", "space_group": "P4/mmm", "property": "Bader charges", "method": {"name": "r²SCAN, with Bader's analysis of the density", "program": "our DFT code", "known_error": "In our tests on over 100 crystals, our DFT code's and VASP's mean charges of an element differed by 0.01 e in the median, and by about 0.3 e at most, in perchlorates, where our DFT code's match a calculation with all the electrons."}, "notes": ["Sites are numbered by element in the order of the structure's list, and are given only where an element's atoms differ by 0.05 e or more.", "A Bader charge is not an oxidation state: in a salt it's usually smaller, and in an alloy it also counts how the atoms share the space.", "Our own script averages the atoms' charges, and gives any maximum of the density on a bond between two like atoms of a non-metal or metalloid to those atoms.", "Electrons between the atoms, as in an electride, count as an atom's unless the density has a maximum there."], "structure": {"cell": {"a": 4.901, "c": 12.328}, "sites": [["Sr", "2g", 0, 0, 0.3091], ["Zn", "1a", 0, 0, 0], ["In", "2e", 0, 0.5, 0.5], ["In", "2h", 0.5, 0.5, 0.2941], ["In", "4i", 0, 0.5, 0.1233]], "relaxed_in": "r²SCAN", "starting_structure": "a guess, made by putting other elements into a known structure and scaling its cell"}, "values": {"mean_charges_e": {"Sr": 1.25, "Zn": -0.2, "In": -0.29}, "charges_of_unlike_sites_e": {"In1": -0.4, "In2": -0.41, "In3": -0.17}, "mean_basin_volumes_Å3": {"Sr": 19.3, "Zn": 18.6, "In": 29.9}}, "ground_state": {"method": "r²SCAN", "program": "our DFT code", "energy_above_hull_meV_per_atom": 92, "magnetic_order": "none"}, "run_times": {"this_property": ["Our DFT code, r²SCAN single point with Bader charges (11 atoms, 294 k-points): 27 s on 4 vCPUs (Intel Xeon)."]}}